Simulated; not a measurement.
{"title": "Ordered monolayers of R–SiMe₂(NMe₂) (R = phenyl) on hydroxylated α-Al₂O₃(0001), with 15.3 bridging OH per nm²", "method": "Plane-wave PAW DFT in VASP 6.6.1, at 0 K with no vibrations. rev-vdW-DF2 relaxed the structures, and r²SCAN+rVV10, optB88-vdW and BEEF-vdW are single points on those. The three vdW-DFs use VASP's recommended PAW datasets at 500 eV, and r²SCAN+rVV10 harder ones at 600 eV. The single points have real-space projectors, a dipole correction and on a metal a finer mesh of k-points than the relaxations. Smearing is Gaussian, of 0.15 eV on a metal and otherwise 0.03, and energies are extrapolated to none. At each density, rigid molecules with extended chains were packed from random starts, the learned potential PET-MAD-S with D3 relaxed and varied the best of those, and DFT relaxed the lowest few. The free molecule is the lowest of up to four conformers, with its chain extended.", "known_errors": "This kind of calculation missed our marks against measured monolayers, each of which was compared at its measured density, or else at the one with the lowest energy per molecule. For 33 layers the change of work function was off by 0.5 to 0.6 eV (69 to 87%, by the functional), mostly too negative, which is about as poor as guessing one value. Only 8 of those were measured from a clean face, and there rev-vdW-DF2 was off by 0.4 eV (56%). The tilts of 22 were off by 23° (109%), mostly too large. The thicknesses of 13 were off by 18%, and the densities of 18 by 19%, both mostly too small. The energies are unchecked. A second, harder search of 55 random layers found a packing over 0.1 eV lower for 3 of them, by up to 0.3 eV (16%). It moved their changes of work function, which depend strongly on the packing, by about 0.14 eV (12%) on average, and by up to 1.6 eV. Finer k-points moved 16 layers' energies by at most 0.02 eV (0.3% on average). The layer is a perfect crystal with at most three molecules in its cell, on a flat face. So small a cell can space the heads unevenly, which overstates a layer's crowding. A real layer has disordered chains, domains and pinholes, and may rebuild the face, as thiolates do on Cu, Ag and Au by binding adatoms. The search started from the stated form of the head, with acidic protons free to move, so another form may be lower. No barrier to forming the layer, or to its falling apart, was calculated. The energies leave out the entropy that a gas loses on binding, and any solvent, so they don't by themselves say which density forms. ", "face": {"name": "hydroxylated α-Al₂O₃(0001), with 15.3 bridging OH per nm²", "made": "The slab was cut from the bulk crystal, with 4 Al–O₃–Al layers, of which the lowest is held. Each outer Al was replaced by three H. Its back is bare and relaxed. It keeps the lattice constants of r²SCAN+rVV10, and was relaxed again in each layer's own cell."}, "molecule": {"formula": "C₁₀H₁₇NSi", "smiles": "CN(C)[Si](C)(C)c1ccccc1", "R": "phenyl"}, "equation": "O–H* + R–SiMe₂(NMe₂) → O–SiMe₂R* + HNMe₂", "notation": "* marks what is on the face, and a negative energy is downhill from the clean face and the gas. A tilt is from the face's normal, and the thickness runs from the clean face's highest atom to each molecule's highest, both other than H, and is averaged over the cell's molecules. The change of work function is that of the vacuum level over the face, against that under the slab. It leaves out band bending.", "layers": [{"molecules_per_nm²": 3.41, "area_per_molecule_Å²": 29.3, "molecules_in_the_cell": 2, "k_points": "3×3", "energy_of_the_equation_per_molecule_eV": {"rev-vdW-DF2": 0.75, "r²SCAN+rVV10": 0.72, "optB88-vdW": 0.52, "BEEF-vdW": 1.32}, "energy_per_area_in_rev-vdW-DF2_eV_per_nm²": 2.6, "change_of_work_function_eV": {"rev-vdW-DF2": 1.03, "r²SCAN+rVV10": 1.11, "optB88-vdW": 1.05, "BEEF-vdW": 1.09}, "tilt_of_each_tail_degrees": [11, 43], "thickness_Å": 6.1, "each_molecule's_bonds_to_the_face_Å": ["Si–O 1.70", "Si–O 1.68"], "packings_relaxed_with_the_potential": 80, "DFT's_other_packings_above_it_eV_per_molecule": [0.03, 0.06], "notes_on_the_results": {"doubts": ["One of the face's O has moved by 0.9 Å under the layer, and the values include that change of the face."]}}, {"molecules_per_nm²": 2.56, "area_per_molecule_Å²": 39.1, "molecules_in_the_cell": 2, "k_points": "2×2", "energy_of_the_equation_per_molecule_eV": {"rev-vdW-DF2": -0.36, "r²SCAN+rVV10": -0.44, "optB88-vdW": -0.6, "BEEF-vdW": 0.07}, "energy_per_area_in_rev-vdW-DF2_eV_per_nm²": -0.9, "change_of_work_function_eV": {"rev-vdW-DF2": 0.21, "r²SCAN+rVV10": 0.25, "optB88-vdW": 0.22, "BEEF-vdW": 0.25}, "tilt_of_each_tail_degrees": [29, 49], "thickness_Å": 5.3, "each_molecule's_bonds_to_the_face_Å": ["Si–O 1.67", "Si–O 1.67"], "packings_relaxed_with_the_potential": 80, "DFT's_other_packings_above_it_eV_per_molecule": [0.08, 0.11]}, {"molecules_per_nm²": 2.04, "area_per_molecule_Å²": 48.9, "molecules_in_the_cell": 2, "k_points": "2×2", "energy_of_the_equation_per_molecule_eV": {"rev-vdW-DF2": -0.69, "r²SCAN+rVV10": -0.76, "optB88-vdW": -0.94, "BEEF-vdW": -0.35}, "energy_per_area_in_rev-vdW-DF2_eV_per_nm²": -1.4, "change_of_work_function_eV": {"rev-vdW-DF2": 0.36, "r²SCAN+rVV10": 0.4, "optB88-vdW": 0.36, "BEEF-vdW": 0.38}, "tilt_of_each_tail_degrees": [56, 47], "thickness_Å": 4.6, "each_molecule's_bonds_to_the_face_Å": ["Si–O 1.68", "Si–O 1.67"], "packings_relaxed_with_the_potential": 80, "DFT's_other_packings_above_it_eV_per_molecule": [0.06, 0.1]}], "between_the_densities": {"molecules_per_nm²_with_the_lowest_energy_per_molecule": {"rev-vdW-DF2": 2.04, "r²SCAN+rVV10": 2.04, "optB88-vdW": 2.04, "BEEF-vdW": 2.04}, "one_density_is_within_0.05_eV_of_the_lowest_in_every_method": true, "energy_of_each_added_molecule_eV": {"from 2.04 to 2.56 per nm²": {"rev-vdW-DF2": 1.0, "r²SCAN+rVV10": 0.9, "optB88-vdW": 0.8, "BEEF-vdW": 1.8}, "from 2.56 to 3.41 per nm²": {"rev-vdW-DF2": 4.1, "r²SCAN+rVV10": 4.2, "optB88-vdW": 3.9, "BEEF-vdW": 5.0}}, "note": "An added molecule's energy is a small difference between two layers, which magnifies their errors several times."}, "structure_of_one_layer": {"molecules_per_nm²": 2.04, "cell_Å": [[-9.881, 7.779, 0.0], [-2.695, -7.779, 0.0], [0.0, 0.0, 36.0]], "atoms_Å": ["Al -8.08 -1.56 1.00 held", "O -1.57 0.59 1.14 held", "O -4.21 -0.10 1.14 held", "O -6.79 -0.49 1.14 held", "Al -7.19 1.04 2.00 held", "Al -5.39 -1.04 2.30", "O -7.47 2.48 3.30", "O -8.30 0.07 3.32", "O -5.79 0.55 3.30", "Al -4.50 1.56 4.17", "Al -7.19 1.03 4.65", "O -8.72 1.65 5.55", "O -6.96 -0.60 5.56", "O -5.88 2.04 5.49", "Al -5.39 -1.02 6.48", "Al -8.08 -1.57 6.82", "O -5.70 0.54 7.66", "H -5.41 0.31 8.57", "O -2.97 1.09 7.61", "H -2.81 1.27 8.55", "O -3.12 -6.21 7.68", "H -2.39 -5.55 7.66", "Al -8.98 3.11 1.00 held", "O -5.17 -2.52 1.14 held", "O -7.81 -3.21 1.14 held", "O -7.68 4.18 1.14 held", "Al -8.08 5.71 2.00 held", "Al -6.29 3.63 2.30", "O -11.06 -0.62 3.30", "O -9.20 4.74 3.29", "O -6.68 5.22 3.30", "Al -8.09 -1.56 4.20", "Al -8.08 5.71 4.64", "O -9.61 6.35 5.49", "O -7.87 4.06 5.48", "O -9.46 -1.08 5.50", "Al -6.28 3.65 6.41", "Al -8.97 3.10 6.81", "O -6.59 5.12 7.60", "H -6.41 4.74 8.47", "O -6.57 -1.91 7.89", "O -4.00 -1.55 7.64", "H -3.24 -0.91 7.66", "Al -3.59 -3.11 1.00 held", "O -9.66 -0.97 1.14 held", "O -9.60 6.12 1.14 held", "O -2.29 -2.04 1.14 held", "Al -2.69 -0.52 2.00 held", "Al -0.90 -2.59 2.30", "O -2.98 0.93 3.29", "O -3.81 -1.49 3.30", "O -1.30 -1.00 3.29", "Al -9.88 7.77 4.18", "Al -2.70 -0.52 4.64", "O -4.22 0.12 5.51", "O -2.47 -2.15 5.49", "O -1.39 0.48 5.50", "Al -0.88 -2.60 6.43", "Al -3.60 -3.09 6.75", "O -1.16 -1.11 7.67", "H -0.81 -1.41 8.53", "O -11.06 -0.45 7.60", "H -10.88 -0.26 8.53", "O -8.54 -0.05 7.71", "H -7.72 0.48 7.75", "Al -4.49 1.56 1.00 held", "O -10.56 3.70 1.14 held", "O -3.32 -4.77 1.14 held", "O -5.89 -5.15 1.14 held", "Al -6.29 -3.63 2.00 held", "Al -4.49 -5.71 2.30", "O -6.57 -2.17 3.30", "O -4.71 3.18 3.30", "O -4.89 -4.10 3.29", "Al -3.58 -3.11 4.17", "Al -6.28 -3.62 4.63", "O -7.78 -2.98 5.52", "O -3.37 2.51 5.47", "O -5.00 -2.62 5.52", "Al -4.49 -5.70 6.41", "Al -4.49 1.60 6.75", "O -4.77 -4.21 7.59", "H -4.47 -4.49 8.47", "O -2.07 -3.58 7.60", "H -1.89 -3.42 8.55", "O -9.37 4.67 7.65", "H -8.59 5.28 7.65", "Al -2.69 -7.78 1.00 held", "O -6.07 2.15 1.14 held", "O -8.71 1.45 1.14 held", "O -11.28 1.07 1.14 held", "Al -1.80 -5.19 2.00 held", "Al -9.88 0.52 2.30", "O -2.07 -3.73 3.29", "O -2.91 -6.16 3.30", "O -10.27 2.11 3.30", "Al -8.98 3.12 4.19", "Al -1.79 -5.19 4.64", "O -3.32 -4.54 5.48", "O -11.45 0.97 5.52", "O -10.37 3.57 5.51", "Al -9.88 0.49 6.46", "Al -2.73 -7.76 6.78", "O -10.07 2.06 7.87", "O -7.39 2.76 7.64", "H -6.94 1.93 7.89", "O -4.87 3.14 7.64", "H -6.76 -4.07 7.64", "Si -6.43 -2.05 9.56", "C -8.14 -2.12 10.35", "C -5.63 -3.60 10.24", "C -5.47 -0.66 10.48", "C -4.07 -0.48 10.40", "C -3.40 0.47 11.17", "C -4.10 1.25 12.09", "C -5.47 1.05 12.25", "C -6.14 0.11 11.46", "H -8.84 -1.36 9.96", "H -8.57 -3.13 10.22", "H -8.05 -1.99 11.44", "H -6.10 -4.52 9.87", "H -4.53 -3.63 10.12", "H -5.81 -3.56 11.33", "H -3.49 -1.11 9.72", "H -2.32 0.58 11.07", "H -3.58 1.99 12.70", "H -6.03 1.63 12.98", "H -7.21 -0.02 11.61", "Si -10.06 2.16 9.53", "C -8.35 2.17 10.31", "C -10.99 0.72 10.35", "C -10.86 3.67 10.39", "C -12.07 3.54 11.10", "C -12.48 4.47 12.05", "C -11.68 5.58 12.32", "C -10.50 5.77 11.61", "C -10.09 4.83 10.66", "H -8.47 2.09 11.40", "H -7.74 1.33 9.96", "H -7.80 3.09 10.09", "H -12.03 0.63 10.01", "H -10.48 -0.25 10.25", "H -11.00 0.93 11.43", "H -12.70 2.66 10.92", "H -13.42 4.33 12.58", "H -12.00 6.31 13.08", "H -9.87 6.64 11.81", "H -9.15 4.98 10.14"]}, "run_times": ["rev-vdW-DF2 relaxation of a molecule in VASP, with the learned potential PET-MAD-S choosing the steps, 2 runs (29 atoms): 365 to 416 s each on 32 vCPUs (AMD EPYC).", "single points of a molecule in VASP, in rev-vdW-DF2, optB88-vdW, BEEF-vdW (29 atoms): 282 s on 32 vCPUs (AMD EPYC).", "single points of a molecule in VASP, in r²SCAN+rVV10 (29 atoms): 489 s on 32 vCPUs (AMD EPYC).", "rev-vdW-DF2 relaxation of a molecule in VASP, with the learned potential PET-MAD-S choosing the steps (10 atoms): 458 s on 8 vCPUs (AMD EPYC).", "single points of a molecule in VASP, in rev-vdW-DF2, optB88-vdW, BEEF-vdW (10 atoms): 708 s on 8 vCPUs (AMD EPYC).", "single points of a molecule in VASP, in r²SCAN+rVV10 (10 atoms): 599 s on 8 vCPUs (AMD EPYC).", "search over packings with the learned potential PET-MAD-S and D3, 3 runs (104 to 148 atoms): 801 to 1,134 s each on 32 vCPUs (AMD EPYC, Intel Xeon).", "rev-vdW-DF2 relaxation in VASP, with the learned potential PET-MAD-S choosing the steps, 15 runs (66 to 148 atoms): 416 to 4,043 s each on 32 vCPUs (AMD EPYC, Intel Xeon).", "single points in VASP, in rev-vdW-DF2, optB88-vdW, BEEF-vdW, 6 runs (66 to 148 atoms): 495 to 1,376 s each on 32 vCPUs (AMD EPYC).", "single points in VASP, in r²SCAN+rVV10, 6 runs (66 to 148 atoms): 841 to 1,841 s each on 32 vCPUs (AMD EPYC, Intel Xeon).", "single points in VASP, in rev-vdW-DF2, with spin, 3 runs (104 to 148 atoms): 489 to 927 s each on 32 vCPUs (AMD EPYC, Intel Xeon)."]}